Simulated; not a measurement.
{"material": "C2/c ZnSiO₃(100) on R-3m Sr₃P₂O₈(0001)", "family": "junctions of semiconductors and insulators", "design": {"substrate": "Sr3P2O8", "film": "ZnSiO3", "fit": 1}, "method": "One abrupt interface between two stoichiometric slabs in vacuum, at 0 K, with the film strained to the substrate. Indices are on the axes of each space group's standard setting. Each crystal was relaxed beforehand in r²SCAN+rVV10 in VASP. The learned potential PET-MAD ranked its faces and endings, and with D3 chose the arrangement, and but for magnetic metals and some other magnets set the film's thinning and inner displacements and each slab's far face, which DFT holds as they are. r²SCAN+rVV10 in our DFT code (PAW, 480 eV, dipole correction) relaxed up to 6 Å on each side of the interface, and the same atoms of each slab alone, for up to three pairs of endings. The values are those of the pair with the highest work of separation less the cost of its two cuts, which is the potential's less what the bare slabs gain in DFT. Band edges are those of the unstrained bulk crystals in HSE06, plus any spin–orbit shift from r²SCAN in VASP, lined up by the atoms' potentials in each slab's middle, and followed to the interface along any field there.", "check_against_measurements": {"summary": "The valence offsets were compared with published measurements on 103 pairs, whatever face was measured, and the conduction offsets on 40, many of them derived from measured gaps. They were 0.91 and 0.93 eV off (root mean square). Half of the valence offsets were within 0.38 eV, but 19 missed by over 1 eV, and the worst by 3.9 eV. Sorted afterwards, those with a face that is said to be made neutral by a partly filled plane, or with a warning of a field, did no better than predicting no change, and those with a gap of over 6 eV were about 1.2 eV off. The work and the dipole are unchecked. About a fifth of the library was added after this comparison: most of its magnets, ordered alloys and semimetals, every crystal of over 24 atoms, and those with Pr, Nd or a noble gas.", "properties": {"valence offset": {"bar": "missed, with a mean error in a change of 0.92 eV, against a bar of 0.35 and 1.76 for predicting no change", "least_change_taken_as_resolved": "0.95 eV"}, "conduction offset": {"bar": "missed, with a mean error in a change of 0.70 eV, against a bar of 0.35 and 1.42 for predicting no change", "least_change_taken_as_resolved": "0.95 eV"}}}, "known_limit": "An outer plane is only partly filled on ZnSiO₃(100) (which keeps Zn₂ of a plane of Zn₄). Such a face's bare levels may be far from a real surface's, and so may the line-up where the crystals hardly bond. The comparison with measurements didn't count these among its partly filled polar planes. Our DFT code often warns that a k-mesh, which is shifted off Γ, lacks the crystal's symmetry. For 107 bulk crystals with that warning, the HSE06 gaps were within 0.1 eV of VASP's. Its effect on the slabs is untested.", "warnings": ["Nothing tests whether the two crystals would react, or whether this interface could be grown. Other faces, endings or oxygen contents can give very different values."], "caution": "Some of these results are doubtful; see the notes after them.", "substrate": {"formula": "Sr3P2O8", "space_group": "R-3m", "lattice_lengths_A": [5.363, 5.363, 19.742], "face": "(0001)", "cells_in_the_ending": 1, "outer_planes_before_relaxing": "Sr, O₃ at 0.5 Å, P at 1.1 Å, SrO₂ at 2.5 Å", "hse06_gap_eV": 7.53, "r2scan_rvv10_gap_without_spin_orbit_coupling_eV": 6.48, "spin_orbit_coupling_included": true, "bare_ionisation_energy_eV": 5.41, "bare_electron_affinity_eV": -2.12}, "film": {"formula": "ZnSiO3", "space_group": "C2/c", "lattice_lengths_A": [9.714, 9.108, 5.284], "face": "(100)", "cells_in_the_ending": 1, "outer_planes_before_relaxing": "Zn₂, O₆ at 1.2 Å, Si₂ at 1.8 Å, Si₂ at 2.8 Å", "note": "The lattice lengths are the unstrained crystal's, and the bare levels the strained film's.", "hse06_gap_eV": 5.55, "r2scan_rvv10_gap_without_spin_orbit_coupling_eV": 4.15, "spin_orbit_coupling_included": true, "bare_ionisation_energy_eV": 7.91, "bare_electron_affinity_eV": 2.36}, "fit": "1 cell of ZnSiO₃(100) on 2 of Sr₃P₂O₈(0001), with [001] along [1-210], in 49.8 Å² and 158 atoms; the film is strained by +2.0% and +1.5% in the plane and −1.1% along its normal", "values": {"valence_offset_eV": -0.21, "conduction_offset_eV": -2.19, "work_of_separation_J_per_m2": 1.5, "shortest_distance_across_A": 1.97, "interface_dipole_eV": 2.28, "alignment": "staggered (type II), with the lower conduction edge in ZnSiO₃ and the higher valence edge in Sr₃P₂O₈"}, "standard_errors": {}, "definitions": {"valence_offset_eV": "The film's valence edge less the substrate's.", "conduction_offset_eV": "The film's conduction edge less the substrate's.", "work_of_separation_J_per_m2": "The energy to part the interface into two relaxed slabs, with the film still strained.", "shortest_distance_across_A": "The shortest distance between an atom of the substrate and one of the film.", "interface_dipole_eV": "How far joining raises the film's levels against the substrate's, from where a common vacuum level puts them."}, "search": ["the learned potential PET-MAD, with D3's dispersion, relaxed 32 placings, and has a work of separation of 1.54 J/m² for this one", "Sr₃P₂O₈ ends, before relaxing and in one cell of its face, in Sr, O₃ at 0.5 Å, P at 1.1 Å, SrO₂ at 2.5 Å", "ZnSiO₃ ends, before relaxing and in one cell of its face, in Zn₂, O₆ at 1.2 Å, Si₂ at 1.8 Å, Si₂ at 2.8 Å"], "other_endings": [], "bonding": "shortest distance across 1.97 Å (Zn–O, the film's atom first); contacts within 1.17 times their covalent radii and 0.7 Å of both atoms' shortest: Zn–O 6.0 per nm² at 1.97–2.13 Å, O–Sr 10.0 per nm² at 2.49–2.74 Å, Si–Sr 2.0 per nm² at 3.26 Å", "structure": {"cell_A": [[5.363, 0.0, 0.0], [0.0, 9.289, 0.0], [0.0, 0.0, 50.4]], "symbols": "Sr O O O P O Sr O P O O O Sr Sr O O O P O Sr O P O O O Sr Sr O O O P O Sr O P O O O Sr Sr O O O P O Sr O P O O O Sr Sr O O O P O Sr O P O O O Sr Sr O O O P O Sr O P O O O Sr Zn Zn O O O O O O Si Si Si Si O O O O O O Zn Zn Zn Zn O O O O O O Si Si Si Si O O O O O O Zn Zn Zn Zn O O O O O O Si Si Si Si O O O O O O Zn Zn Zn Zn O O O O O O Si Si Si Si O O O O O O Zn Zn", "substrate_atoms": 78, "positions_from_the_learned_potential_A": [[0.0, 9.29, 7.07], [3.94, 2.27, 7.45], [1.43, 2.28, 7.44], [2.67, 0.1, 7.44], [2.68, 1.55, 7.98], [5.36, 9.28, 9.38], [0.0, 3.1, 9.39], [2.68, 1.54, 9.52], [5.36, 9.29, 10.91], [1.42, 3.92, 11.42], [3.94, 3.91, 11.42], [0.0, 1.46, 11.42], [2.68, 1.55, 11.95], [-0.0, 3.1, 13.5], [1.26, 0.73, 14.04], [4.11, 0.73, 14.04], [2.68, 3.19, 14.04], [2.68, 4.64, 14.57], [0.0, 3.1, 15.93], [2.68, 1.55, 16.01], [2.68, 4.64, 16.09], [0.0, 3.1, 17.46], [4.11, 2.37, 17.99], [1.26, 2.37, 17.99], [-0.0, 4.55, 17.99], [2.68, 4.64, 18.53], [2.68, 1.55, 20.08], [1.32, 3.81, 20.64], [4.15, 3.83, 20.58], [0.04, 1.65, 20.6], [0.04, 3.1, 21.13], [2.89, 1.38, 22.55], [5.29, 0.06, 22.58], [0.01, 3.1, 22.66], [2.73, 1.49, 24.08], [1.36, 0.93, 24.52], [3.86, 0.63, 24.75], [2.85, 2.95, 24.51], [0.25, 3.23, 25.09], [2.68, 4.64, 7.07], [1.26, 6.91, 7.45], [4.12, 6.93, 7.44], [5.35, 4.75, 7.44], [5.36, 6.19, 7.98], [2.68, 4.64, 9.38], [2.68, 7.75, 9.39], [5.36, 6.18, 9.52], [2.68, 4.64, 10.91], [4.1, 8.56, 11.42], [1.26, 8.56, 11.42], [2.68, 6.1, 11.42], [5.36, 6.19, 11.95], [2.68, 7.74, 13.5], [3.94, 5.37, 14.04], [1.42, 5.37, 14.04], [-0.0, 7.84, 14.04], [5.36, 9.29, 14.57], [2.68, 7.74, 15.93], [5.36, 6.19, 16.01], [5.36, 9.29, 16.09], [2.68, 7.74, 17.46], [1.42, 7.02, 17.99], [3.94, 7.02, 17.99], [2.68, 9.19, 17.99], [-0.0, 9.29, 18.53], [5.36, 6.19, 20.08], [3.88, 8.46, 20.65], [1.36, 8.47, 20.61], [2.61, 6.28, 20.62], [2.61, 7.74, 21.17], [5.01, 6.25, 22.45], [2.85, 4.62, 22.61], [2.54, 7.72, 22.7], [5.31, 6.26, 23.93], [4.15, 5.58, 24.72], [1.22, 5.5, 24.27], [0.03, 7.7, 24.5], [2.39, 7.57, 25.28], [0.59, 7.64, 43.33], [0.76, 4.09, 42.96], [1.55, 9.18, 43.01], [4.25, 4.04, 43.05], [4.15, 7.52, 42.88], [1.37, 5.89, 42.83], [4.85, 1.58, 42.73], [2.09, 2.48, 42.77], [1.03, 1.19, 42.3], [3.73, 2.73, 42.33], [4.05, 7.48, 41.3], [1.39, 5.97, 41.19], [0.19, 6.98, 40.73], [2.87, 6.45, 40.74], [1.1, 1.25, 40.66], [3.73, 2.79, 40.69], [3.72, 8.88, 40.54], [1.03, 4.47, 40.65], [2.15, 2.99, 39.51], [4.82, 0.96, 39.56], [2.14, 9.16, 39.56], [4.8, 4.13, 39.59], [3.27, 4.47, 38.47], [0.59, 8.89, 38.47], [0.49, 2.83, 38.44], [3.17, 1.24, 38.44], [1.5, 6.45, 38.26], [4.18, 6.91, 38.26], [2.97, 5.9, 37.79], [0.29, 7.45, 37.79], [0.47, 2.81, 36.81], [3.15, 1.26, 36.81], [1.94, 2.26, 36.34], [4.62, 1.81, 36.34], [2.95, 5.88, 36.15], [0.27, 7.47, 36.15], [0.17, 4.24, 36.12], [2.85, 9.11, 36.12], [3.94, 7.69, 35.05], [1.26, 5.67, 35.06], [3.94, 4.51, 35.05], [1.26, 8.85, 35.06], [5.04, 9.11, 33.99], [2.36, 4.24, 33.98], [2.26, 7.47, 33.96], [4.94, 5.89, 33.96], [3.27, 1.8, 33.77], [0.59, 2.26, 33.77], [4.74, 1.26, 33.3], [2.06, 2.81, 33.3], [2.24, 7.46, 32.32], [4.92, 5.9, 32.32], [3.71, 6.91, 31.85], [1.02, 6.45, 31.85], [4.72, 1.24, 31.68], [2.04, 2.83, 31.67], [1.95, 8.89, 31.63], [4.63, 4.48, 31.61], [0.39, 3.08, 30.55], [3.05, 1.05, 30.6], [0.36, 9.17, 30.61], [3.05, 4.2, 30.56], [1.51, 4.48, 29.47], [4.17, 8.95, 29.49], [4.06, 2.74, 29.5], [1.36, 1.23, 29.49], [5.27, 6.58, 29.22], [2.61, 6.81, 29.19], [1.33, 5.91, 28.69], [4.0, 7.53, 28.77], [4.0, 2.72, 27.87], [1.36, 1.13, 27.87], [5.3, 1.82, 27.3], [2.65, 1.98, 27.36], [1.27, 5.86, 27.08], [4.05, 7.62, 27.13], [4.18, 4.11, 27.16], [1.3, 8.98, 27.16], [4.74, 5.81, 26.66], [5.04, 9.09, 26.1]], "relaxed_positions_A": [[0.0, 9.29, 7.07], [3.94, 2.27, 7.45], [1.43, 2.28, 7.44], [2.67, 0.1, 7.44], [2.68, 1.55, 7.98], [5.36, 9.28, 9.38], [0.0, 3.1, 9.39], [2.68, 1.54, 9.52], [5.36, 9.29, 10.91], [1.42, 3.92, 11.42], [3.94, 3.91, 11.42], [0.0, 1.46, 11.42], [2.68, 1.55, 11.95], [0.0, 3.1, 13.5], [1.26, 0.73, 14.04], [4.11, 0.73, 14.04], [2.68, 3.19, 14.04], [2.68, 4.64, 14.57], [0.0, 3.1, 15.93], [2.68, 1.55, 16.01], [2.68, 4.64, 16.09], [0.0, 3.1, 17.46], [4.11, 2.37, 17.99], [1.26, 2.37, 17.99], [0.0, 4.55, 17.99], [2.68, 4.64, 18.53], [2.68, 1.55, 20.08], [1.32, 3.82, 20.65], [4.15, 3.83, 20.59], [0.04, 1.65, 20.61], [0.04, 3.1, 21.14], [2.89, 1.37, 22.56], [5.29, 0.06, 22.57], [0.01, 3.1, 22.67], [2.73, 1.48, 24.09], [1.36, 0.92, 24.53], [3.86, 0.63, 24.76], [2.85, 2.94, 24.52], [0.27, 3.24, 25.09], [2.68, 4.64, 7.07], [1.26, 6.91, 7.45], [4.12, 6.93, 7.44], [5.35, 4.75, 7.44], [5.36, 6.19, 7.98], [2.68, 4.64, 9.38], [2.68, 7.75, 9.39], [5.36, 6.18, 9.52], [2.68, 4.64, 10.91], [4.1, 8.56, 11.42], [1.26, 8.56, 11.42], [2.68, 6.1, 11.42], [5.36, 6.19, 11.95], [2.68, 7.74, 13.5], [3.94, 5.37, 14.04], [1.42, 5.37, 14.04], [0.0, 7.84, 14.04], [5.36, 9.29, 14.57], [2.68, 7.74, 15.93], [5.36, 6.19, 16.01], [5.36, 9.29, 16.09], [2.68, 7.74, 17.46], [1.42, 7.02, 17.99], [3.94, 7.02, 17.99], [2.68, 9.19, 17.99], [0.0, 9.29, 18.53], [5.36, 6.19, 20.08], [3.88, 8.46, 20.65], [1.36, 8.47, 20.62], [2.61, 6.28, 20.64], [2.61, 7.74, 21.18], [5.01, 6.26, 22.45], [2.85, 4.62, 22.61], [2.55, 7.73, 22.71], [5.31, 6.26, 23.93], [4.15, 5.58, 24.72], [1.22, 5.5, 24.27], [0.03, 7.7, 24.51], [2.39, 7.57, 25.27], [0.59, 7.64, 43.33], [0.76, 4.09, 42.97], [1.55, 9.18, 43.01], [4.25, 4.05, 43.06], [4.14, 7.52, 42.89], [1.37, 5.9, 42.84], [4.85, 1.58, 42.73], [2.09, 2.48, 42.78], [1.03, 1.19, 42.31], [3.73, 2.73, 42.34], [4.05, 7.48, 41.31], [1.39, 5.98, 41.2], [0.19, 6.98, 40.73], [2.87, 6.46, 40.75], [1.1, 1.25, 40.67], [3.73, 2.79, 40.69], [3.72, 8.88, 40.54], [1.03, 4.47, 40.66], [2.15, 3.0, 39.51], [4.82, 0.96, 39.56], [2.13, 9.16, 39.56], [4.8, 4.13, 39.59], [3.27, 4.47, 38.48], [0.59, 8.89, 38.47], [0.49, 2.83, 38.44], [3.17, 1.24, 38.44], [1.5, 6.45, 38.26], [4.18, 6.91, 38.26], [2.97, 5.9, 37.79], [0.28, 7.46, 37.79], [0.46, 2.81, 36.81], [3.15, 1.26, 36.81], [1.93, 2.27, 36.34], [4.62, 1.81, 36.34], [2.95, 5.89, 36.16], [0.26, 7.47, 36.16], [0.16, 4.25, 36.13], [2.85, 9.12, 36.13], [3.94, 7.69, 35.06], [1.26, 5.67, 35.06], [3.94, 4.51, 35.06], [1.26, 8.85, 35.06], [5.04, 9.12, 33.99], [2.36, 4.25, 33.99], [2.26, 7.48, 33.96], [4.94, 5.89, 33.96], [3.26, 1.8, 33.78], [0.58, 2.27, 33.78], [4.74, 1.26, 33.31], [2.05, 2.81, 33.31], [2.23, 7.46, 32.33], [4.91, 5.91, 32.33], [3.7, 6.91, 31.86], [1.02, 6.45, 31.86], [4.72, 1.24, 31.68], [2.04, 2.83, 31.67], [1.95, 8.89, 31.64], [4.63, 4.48, 31.62], [0.39, 3.09, 30.54], [3.05, 1.05, 30.59], [0.36, 9.18, 30.61], [3.06, 4.2, 30.56], [1.51, 4.48, 29.47], [4.17, 8.95, 29.5], [4.06, 2.74, 29.5], [1.36, 1.23, 29.49], [5.25, 6.57, 29.22], [2.59, 6.82, 29.2], [1.32, 5.91, 28.7], [3.99, 7.53, 28.77], [4.0, 2.73, 27.88], [1.36, 1.13, 27.87], [5.31, 1.83, 27.31], [2.66, 1.97, 27.36], [1.26, 5.86, 27.09], [4.05, 7.62, 27.13], [4.16, 4.11, 27.16], [1.29, 8.98, 27.17], [4.74, 5.81, 26.66], [5.05, 9.09, 26.08]], "largest_force_eV_per_A": 0.071}, "notes_on_the_results": {"warnings": ["Alone, the slab of ZnSiO₃ has rearranged, moving an atom of Zn by 1.9 Å. Its bare levels are that slab's, and the work is measured against it."]}, "run_times": ["structure search with the learned potential PET-MAD and D3 (158 atoms): 485 s on 16 vCPUs (Intel Xeon).", "r²SCAN+rVV10 potentials and edges of a bulk crystal in our DFT code, 2 runs (13 to 20 atoms): 6 to 7 s each on 16 vCPUs (AMD EPYC).", "HSE06 band edges of a bulk crystal in our DFT code, 2 runs (13 to 20 atoms): 11 to 13 s each on 16 vCPUs (AMD EPYC).", "r²SCAN+rVV10 relaxation of a slab in our DFT code, 3 runs (78 to 158 atoms): 48 to 213 s each on 16 vCPUs (AMD EPYC, Intel Xeon).", "r²SCAN+rVV10 single point of a slab in our DFT code, 3 runs (78 to 158 atoms): 29 to 101 s each on 16 vCPUs (AMD EPYC, Intel Xeon)."]}